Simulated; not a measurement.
{"material": "P6₃/m Si₃N₄(0001) on P-3m1 SnSe₂(0001)", "family": "junctions of semiconductors and insulators", "design": {"substrate": "SnSe2", "film": "Si3N4", "fit": 1}, "method": "One abrupt interface between two stoichiometric slabs in vacuum, at 0 K, with the film strained to the substrate. Indices are on the axes of each space group's standard setting. Each crystal was relaxed beforehand in r²SCAN+rVV10 in VASP. The learned potential PET-MAD ranked its faces and endings, and with D3 chose the arrangement, and but for magnetic metals and some other magnets set the film's thinning and inner displacements and each slab's far face, which DFT holds as they are. r²SCAN+rVV10 in our DFT code (PAW, 480 eV, dipole correction) relaxed up to 6 Å on each side of the interface, and the same atoms of each slab alone, for up to three pairs of endings. The values are those of the pair with the highest work of separation less the cost of its two cuts, which is the potential's less what the bare slabs gain in DFT. Band edges are those of the unstrained bulk crystals in HSE06, plus any spin–orbit shift from r²SCAN in VASP, lined up by the atoms' potentials in each slab's middle, and followed to the interface along any field there.", "check_against_measurements": {"summary": "The valence offsets were compared with published measurements on 103 pairs, whatever face was measured, and the conduction offsets on 40, many of them derived from measured gaps. They were 0.91 and 0.93 eV off (root mean square). Half of the valence offsets were within 0.38 eV, but 19 missed by over 1 eV, and the worst by 3.9 eV. Sorted afterwards, those with a face that is said to be made neutral by a partly filled plane, or with a warning of a field, did no better than predicting no change, and those with a gap of over 6 eV were about 1.2 eV off. The work and the dipole are unchecked. About a fifth of the library was added after this comparison: most of its magnets, ordered alloys and semimetals, every crystal of over 24 atoms, and those with Pr, Nd or a noble gas.", "properties": {"valence offset": {"bar": "missed, with a mean error in a change of 0.92 eV, against a bar of 0.35 and 1.76 for predicting no change", "least_change_taken_as_resolved": "0.95 eV"}, "conduction offset": {"bar": "missed, with a mean error in a change of 0.70 eV, against a bar of 0.35 and 1.42 for predicting no change", "least_change_taken_as_resolved": "0.95 eV"}}}, "warnings": ["Nothing tests how far the two crystals would react in time, or whether this interface could be grown. Other faces, endings or oxygen contents can give very different values."], "caution": "Some of these results are doubtful; see the notes after them.", "substrate": {"formula": "SnSe2", "space_group": "P-3m1", "lattice_lengths_A": [3.835, 3.835, 6.22], "face": "(0001)", "cells_in_the_ending": 1, "outer_planes_before_relaxing": "Se, Sn at 1.6 Å", "on_the_relaxed_bare_face": "each element's outermost atom lies at a depth of 0.0 Å for Se and 1.6 Å for Sn", "hse06_gap_eV": 1.27, "r2scan_rvv10_gap_without_spin_orbit_coupling_eV": 0.89, "spin_orbit_coupling_included": true, "bare_ionisation_energy_eV": 6.45, "bare_electron_affinity_eV": 5.18}, "film": {"formula": "Si3N4", "space_group": "P6_3/m", "lattice_lengths_A": [7.597, 7.597, 2.903], "face": "(0001)", "cells_in_the_ending": 1, "outer_planes_before_relaxing": "Si₃N₄, Si₃N₄ at 1.5 Å, Si₃N₄ at 2.9 Å", "on_the_relaxed_bare_face": "each element's outermost atom lies at a depth of 0.0 Å for N and 0.5 Å for Si", "note": "The lattice lengths are the unstrained crystal's, and the bare levels the strained film's.", "hse06_gap_eV": 5.79, "r2scan_rvv10_gap_without_spin_orbit_coupling_eV": 4.97, "spin_orbit_coupling_included": false, "bare_ionisation_energy_eV": 6.87, "bare_electron_affinity_eV": 1.08}, "fit": "1 cell of Si₃N₄(0001) on 4 of SnSe₂(0001), with [1-210] along [11-20], in 50.9 Å² and 139 atoms; the film is strained by +0.9% and +0.9% in the plane and −0.2% along its normal", "values": {"valence_offset_eV": -0.34, "conduction_offset_eV": 4.18, "work_of_separation_J_per_m2": 0.99, "shortest_distance_across_A": 1.93, "interface_dipole_eV": 0.07, "alignment": "straddling (type I), with the lower conduction edge in SnSe₂ and the higher valence edge in SnSe₂"}, "standard_errors": {}, "definitions": {"valence_offset_eV": "The film's valence edge less the substrate's.", "conduction_offset_eV": "The film's conduction edge less the substrate's.", "work_of_separation_J_per_m2": "The energy to part the interface into two relaxed slabs, with the film still strained.", "shortest_distance_across_A": "The shortest distance between an atom of the substrate and one of the film.", "interface_dipole_eV": "How far joining raises the film's levels against the substrate's, from where a common vacuum level puts them."}, "search": ["the learned potential PET-MAD, with D3's dispersion, relaxed 32 placings, and has a work of separation of 1.02 J/m² for this one", "SnSe₂ ends, before relaxing and in one cell of its face, in Se, Sn at 1.6 Å", "Si₃N₄ ends, before relaxing and in one cell of its face, in Si₃N₄, Si₃N₄ at 1.5 Å, Si₃N₄ at 2.9 Å"], "other_endings": [], "bonding": "shortest distance across 1.93 Å (N–Se, the film's atom first); contacts within 1.17 times their covalent radii and 0.7 Å of both atoms' shortest: N–Se 5.9 per nm² at 1.93–1.97 Å, Si–Se 5.9 per nm² at 2.35–2.37 Å", "structure": {"cell_A": [[7.669, 0.0, 0.0], [-3.834, 6.642, 0.0], [0.0, 0.0, 56.0]], "symbols": "Se Sn Se Se Sn Se Se Sn Se Se Sn Se Se Sn Se Se Sn Se Se Sn Se Se Sn Se Se Sn Se Se Sn Se Se Sn Se Se Sn Se Se Sn Se Se Sn Se Se Sn Se Se Sn Se Si Si Si N N N N Si Si Si N N N N Si Si Si N N N N Si Si Si N N N N Si Si Si N N N N Si Si Si N N N N Si Si Si N N N N Si Si Si N N N N Si Si Si N N N N Si Si Si N N N N Si Si Si N N N N Si Si Si N N N N Si Si Si N N N N", "substrate_atoms": 48, "positions_from_the_learned_potential_A": [[1.92, 1.11, 6.78], [0.01, 0.0, 8.35], [0.0, 2.22, 9.92], [1.92, 1.11, 12.95], [0.0, 0.0, 14.53], [0.0, 2.21, 16.11], [1.92, 1.11, 19.18], [0.0, 0.0, 20.75], [0.0, 2.21, 22.33], [1.69, 1.15, 25.74], [7.38, 0.06, 27.22], [-1.28, 2.82, 28.59], [0.01, 4.43, 6.78], [-1.91, 3.32, 8.35], [-1.91, 5.54, 9.92], [0.0, 4.43, 12.95], [-1.92, 3.32, 14.53], [-1.92, 5.53, 16.11], [0.0, 4.43, 19.18], [-1.92, 3.32, 20.75], [-1.92, 5.53, 22.33], [0.03, 4.55, 25.28], [5.69, 3.29, 26.24], [-2.52, 5.8, 30.25], [5.76, 1.11, 6.78], [3.84, 0.0, 8.35], [3.84, 2.22, 9.92], [5.75, 1.11, 12.95], [3.83, -0.0, 14.53], [3.83, 2.21, 16.11], [5.75, 1.11, 19.18], [3.83, -0.0, 20.75], [3.83, 2.21, 22.33], [5.6, 0.91, 25.29], [-0.11, 6.63, 27.14], [3.84, 2.16, 30.24], [3.84, 4.43, 6.78], [1.93, 3.32, 8.35], [1.92, 5.54, 9.92], [3.83, 4.43, 12.95], [1.92, 3.32, 14.53], [1.92, 5.53, 16.11], [3.83, 4.43, 19.18], [1.92, 3.32, 20.75], [1.92, 5.53, 22.33], [3.64, 4.48, 25.39], [1.73, 3.44, 27.16], [1.3, 5.16, 30.27], [5.81, 1.26, 48.76], [-0.47, 3.83, 48.77], [1.06, 1.34, 48.76], [-0.43, 2.14, 49.22], [1.99, 6.32, 49.03], [-1.85, 4.6, 49.03], [2.41, 2.15, 49.03], [-2.67, 5.06, 47.64], [3.23, 2.64, 47.64], [2.01, 5.38, 47.64], [3.41, 4.36, 47.59], [0.91, 0.17, 47.55], [4.86, 1.97, 47.54], [0.62, 4.29, 47.55], [5.64, 1.42, 46.07], [-0.25, 3.89, 46.08], [1.0, 1.11, 46.08], [-0.42, 2.14, 46.14], [1.95, 6.33, 46.12], [-1.82, 4.63, 46.12], [2.43, 2.11, 46.12], [-2.66, 5.05, 44.67], [3.21, 2.63, 44.67], [2.02, 5.39, 44.67], [3.41, 4.36, 44.66], [0.99, 0.14, 44.66], [4.81, 1.93, 44.65], [0.61, 4.36, 44.66], [5.65, 1.46, 43.22], [-0.22, 3.87, 43.22], [0.97, 1.1, 43.22], [-0.42, 2.14, 43.22], [1.99, 6.36, 43.22], [-1.81, 4.59, 43.22], [2.39, 2.12, 43.22], [-2.66, 5.05, 41.77], [3.21, 2.63, 41.77], [2.02, 5.4, 41.77], [3.41, 4.36, 41.77], [1.0, 0.14, 41.77], [4.8, 1.92, 41.77], [0.6, 4.38, 41.77], [5.65, 1.46, 40.32], [-0.22, 3.87, 40.32], [0.97, 1.1, 40.32], [-0.42, 2.14, 40.32], [1.99, 6.36, 40.32], [-1.81, 4.59, 40.32], [2.39, 2.12, 40.32], [-2.66, 5.05, 38.88], [3.21, 2.63, 38.87], [2.02, 5.4, 38.87], [3.41, 4.36, 38.87], [1.0, 0.14, 38.88], [4.8, 1.92, 38.87], [0.6, 4.38, 38.87], [5.65, 1.46, 37.42], [-0.22, 3.87, 37.43], [0.97, 1.1, 37.43], [-0.42, 2.14, 37.43], [1.99, 6.36, 37.43], [-1.81, 4.59, 37.43], [2.39, 2.12, 37.43], [-2.66, 5.05, 35.98], [3.21, 2.63, 35.98], [2.01, 5.39, 35.98], [3.41, 4.36, 35.97], [1.0, 0.14, 35.99], [4.8, 1.92, 35.99], [0.6, 4.37, 35.99], [5.66, 1.45, 34.55], [-0.24, 3.87, 34.55], [0.98, 1.12, 34.55], [-0.42, 2.14, 34.54], [1.98, 6.35, 34.53], [-1.82, 4.6, 34.53], [2.41, 2.12, 34.53], [-2.68, 5.08, 33.08], [3.24, 2.63, 33.08], [2.0, 5.37, 33.09], [3.41, 4.36, 33.0], [0.92, 0.16, 33.13], [4.86, 1.98, 33.12], [0.62, 4.3, 33.12], [5.59, 1.46, 31.63], [-0.19, 3.93, 31.62], [1.02, 1.06, 31.64], [-0.41, 2.14, 31.45], [1.84, 6.36, 31.68], [-1.74, 4.74, 31.67], [2.47, 1.99, 31.68]], "relaxed_positions_A": [[1.92, 1.11, 6.78], [0.01, 0.0, 8.35], [0.0, 2.22, 9.92], [1.92, 1.11, 12.95], [0.0, 0.0, 14.53], [0.0, 2.21, 16.11], [1.92, 1.11, 19.18], [0.0, 0.0, 20.75], [0.0, 2.21, 22.33], [1.69, 1.15, 25.75], [7.39, 0.13, 27.3], [-1.27, 2.8, 28.57], [0.01, 4.43, 6.78], [-1.91, 3.32, 8.35], [-1.91, 5.54, 9.92], [0.0, 4.43, 12.95], [-1.92, 3.32, 14.53], [-1.92, 5.53, 16.11], [0.0, 4.43, 19.18], [-1.92, 3.32, 20.75], [-1.92, 5.53, 22.33], [0.02, 4.54, 25.29], [5.68, 3.29, 26.24], [-2.53, 5.79, 30.24], [5.76, 1.11, 6.78], [3.84, 0.0, 8.35], [3.84, 2.22, 9.92], [5.75, 1.11, 12.95], [3.83, 0.0, 14.53], [3.83, 2.21, 16.11], [5.75, 1.11, 19.18], [3.83, 0.0, 20.75], [3.83, 2.21, 22.33], [5.6, 0.89, 25.33], [-0.14, 6.62, 27.18], [3.83, 2.18, 30.24], [3.84, 4.43, 6.78], [1.93, 3.32, 8.35], [1.92, 5.54, 9.92], [3.83, 4.43, 12.95], [1.92, 3.32, 14.53], [1.92, 5.53, 16.11], [3.83, 4.43, 19.18], [1.92, 3.32, 20.75], [1.92, 5.53, 22.33], [3.63, 4.51, 25.44], [1.72, 3.43, 27.18], [1.31, 5.17, 30.26], [5.82, 1.26, 48.77], [-0.47, 3.84, 48.78], [1.07, 1.35, 48.78], [-0.42, 2.15, 49.23], [2.0, 6.33, 49.04], [-1.84, 4.61, 49.05], [2.42, 2.16, 49.04], [-2.67, 5.07, 47.66], [3.23, 2.64, 47.66], [2.02, 5.38, 47.66], [3.42, 4.37, 47.61], [0.92, 0.17, 47.56], [4.87, 1.98, 47.56], [0.63, 4.29, 47.56], [5.65, 1.43, 46.09], [-0.24, 3.9, 46.09], [1.01, 1.12, 46.09], [-0.42, 2.15, 46.15], [1.96, 6.34, 46.14], [-1.81, 4.64, 46.14], [2.44, 2.11, 46.14], [-2.66, 5.05, 44.69], [3.22, 2.64, 44.68], [2.02, 5.4, 44.68], [3.42, 4.37, 44.68], [0.99, 0.15, 44.67], [4.81, 1.93, 44.67], [0.61, 4.37, 44.67], [5.65, 1.46, 43.23], [-0.21, 3.88, 43.23], [0.98, 1.11, 43.24], [-0.42, 2.15, 43.23], [1.99, 6.37, 43.23], [-1.8, 4.6, 43.24], [2.39, 2.13, 43.23], [-2.65, 5.05, 41.79], [3.21, 2.64, 41.79], [2.02, 5.41, 41.79], [3.42, 4.36, 41.79], [1.01, 0.15, 41.79], [4.8, 1.92, 41.78], [0.61, 4.38, 41.79], [5.65, 1.46, 40.34], [-0.21, 3.88, 40.34], [0.98, 1.11, 40.34], [-0.42, 2.15, 40.34], [1.99, 6.37, 40.34], [-1.8, 4.6, 40.34], [2.39, 2.13, 40.34], [-2.65, 5.05, 38.89], [3.21, 2.64, 38.89], [2.02, 5.41, 38.89], [3.42, 4.36, 38.89], [1.01, 0.15, 38.89], [4.8, 1.92, 38.89], [0.61, 4.38, 38.89], [5.65, 1.46, 37.44], [-0.21, 3.88, 37.44], [0.98, 1.11, 37.44], [-0.42, 2.15, 37.44], [1.99, 6.37, 37.44], [-1.8, 4.6, 37.44], [2.39, 2.13, 37.44], [-2.65, 5.06, 35.99], [3.22, 2.63, 35.99], [2.02, 5.4, 35.99], [3.42, 4.36, 35.98], [1.0, 0.15, 36.0], [4.81, 1.92, 36.0], [0.6, 4.38, 36.0], [5.67, 1.45, 34.56], [-0.23, 3.87, 34.56], [0.98, 1.13, 34.56], [-0.42, 2.15, 34.55], [1.99, 6.35, 34.54], [-1.82, 4.61, 34.54], [2.41, 2.13, 34.54], [-2.67, 5.08, 33.08], [3.25, 2.63, 33.08], [2.0, 5.37, 33.09], [3.42, 4.36, 33.01], [0.92, 0.17, 33.13], [4.87, 1.98, 33.12], [0.62, 4.31, 33.12], [5.59, 1.46, 31.62], [-0.18, 3.94, 31.62], [1.02, 1.06, 31.63], [-0.41, 2.15, 31.43], [1.83, 6.36, 31.68], [-1.73, 4.76, 31.67], [2.49, 1.98, 31.67]], "largest_force_eV_per_A": 0.029}, "notes_on_the_results": {"warnings": ["The joined cell has rearranged, moving an atom of Se in SnSe₂ by 1.9 Å, and another search could end elsewhere.", "The crystals have begun to react or mix, and the values include that. These atoms have lost at least half of their shortest bonds to their own crystal, and are bonded to the other: 3 Se of SnSe₂ (from Sn to N)."]}, "run_times": ["structure search with the learned potential PET-MAD and D3 (139 atoms): 484 s on 16 vCPUs (AMD EPYC).", "r²SCAN+rVV10 potentials and edges of a bulk crystal in our DFT code, 2 runs (3 to 14 atoms): 5 to 7 s each on 16 vCPUs (AMD EPYC, Intel Xeon).", "HSE06 band edges of a bulk crystal in our DFT code, 2 runs (3 to 14 atoms): 6 to 12 s each on 16 vCPUs (AMD EPYC).", "r²SCAN+rVV10 relaxation of a slab in our DFT code, 3 runs (48 to 139 atoms): 80 to 572 s each on 16 vCPUs (AMD EPYC, Intel Xeon).", "r²SCAN+rVV10 single point of a slab in our DFT code, 3 runs (48 to 139 atoms): 27 to 170 s each on 16 vCPUs (AMD EPYC)."]}